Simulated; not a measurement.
{"material": "P-3m1 CaZn₂As₂(0001) on P2₁ HfZrO₄(001) [ferroelectric hafnia (100)]", "family": "junctions of semiconductors and insulators", "design": {"substrate": "HfZrO4 P2_1", "film": "CaZn2As2", "fit": 1}, "method": "One abrupt interface between two stoichiometric slabs in vacuum, at 0 K, with the film strained to the substrate. Indices are on the axes of each space group's standard setting. Each crystal was relaxed beforehand in r²SCAN+rVV10 in VASP. The learned potential PET-MAD ranked its faces and endings, and with D3 chose the arrangement, and but for magnetic metals and some other magnets set the film's thinning and inner displacements and each slab's far face, which DFT holds as they are. r²SCAN+rVV10 in our DFT code (PAW, 480 eV, dipole correction) relaxed up to 6 Å on each side of the interface, and the same atoms of each slab alone, for up to three pairs of endings. The values are those of the pair with the highest work of separation less the cost of its two cuts, which is the potential's less what the bare slabs gain in DFT. Band edges are those of the unstrained bulk crystals in HSE06, plus any spin–orbit shift from r²SCAN in VASP, lined up by the atoms' potentials in each slab's middle, and followed to the interface along any field there.", "check_against_measurements": {"summary": "The valence offsets were compared with published measurements on 103 pairs, whatever face was measured, and the conduction offsets on 40, many of them derived from measured gaps. They were 0.91 and 0.93 eV off (root mean square). Half of the valence offsets were within 0.38 eV, but 19 missed by over 1 eV, and the worst by 3.9 eV. Sorted afterwards, those with a face that is said to be made neutral by a partly filled plane, or with a warning of a field, did no better than predicting no change, and those with a gap of over 6 eV were about 1.2 eV off. The work and the dipole are unchecked. About a fifth of the library was added after this comparison: most of its magnets, ordered alloys and semimetals, every crystal of over 24 atoms, and those with Pr, Nd or a noble gas.", "properties": {"valence offset": {"bar": "missed, with a mean error in a change of 0.92 eV, against a bar of 0.35 and 1.76 for predicting no change", "least_change_taken_as_resolved": "0.95 eV"}, "conduction offset": {"bar": "missed, with a mean error in a change of 0.70 eV, against a bar of 0.35 and 1.42 for predicting no change", "least_change_taken_as_resolved": "0.95 eV"}}}, "warnings": ["Under this face, HfZrO₄'s ordered cell has planes with unlike shares of Hf and Zr, where a random alloy's are alike. So its bare levels and the values belong to this ordering and ending, and needn't be the alloy's.", "HfZrO₄ is a small ordered cell, which stands for a crystal whose mixed atoms are usually disordered. Its gap and band edges may differ from a random one's by a few tenths of an eV.", "Nothing tests how far the two crystals would react in time, or whether this interface could be grown. Other faces, endings or oxygen contents can give very different values."], "caution": "Some of these results are doubtful; see the notes after them.", "substrate": {"formula": "HfZrO4", "space_group": "P2_1", "lattice_lengths_A": [5.039, 5.06, 5.247], "face": "(001)", "cells_in_the_ending": 1, "outer_planes_before_relaxing": "O, O at 0.5 Å, Zr at 1.1 Å, Zr at 1.4 Å (the cut goes through a plane of O₂, and leaves it partly filled, with O)", "on_the_relaxed_bare_face": "each element's outermost atom lies at a depth of 0.0 Å for O, 1.0 Å for Zr and 3.5 Å for Hf", "hse06_gap_eV": 5.72, "r2scan_rvv10_gap_without_spin_orbit_coupling_eV": 4.6, "spin_orbit_coupling_included": true, "bare_ionisation_energy_eV": 8.55, "bare_electron_affinity_eV": 2.83}, "film": {"formula": "CaZn2As2", "space_group": "P-3m1", "lattice_lengths_A": [4.134, 4.134, 6.963], "face": "(0001)", "cells_in_the_ending": 1, "outer_planes_before_relaxing": "Zn, As at 0.8 Å, Ca at 2.6 Å", "on_the_relaxed_bare_face": "each element's outermost atom lies at a depth of 0.0 Å for Zn, 0.3 Å for As and 2.3 Å for Ca", "note": "The lattice lengths are the unstrained crystal's, and the bare levels the strained film's.", "hse06_gap_eV": 1.21, "r2scan_rvv10_gap_without_spin_orbit_coupling_eV": 0.89, "spin_orbit_coupling_included": true, "bare_ionisation_energy_eV": 4.62, "bare_electron_affinity_eV": 3.41}, "fit": "5 cells of CaZn₂As₂(0001) on 3 of HfZrO₄(001), with [1-100] along [110], in 76.5 Å² and 244 atoms; the film is strained by +3.7% and −0.3% in the plane and −0.8% along its normal", "values": {"valence_offset_eV": 4.4, "conduction_offset_eV": -0.1, "work_of_separation_J_per_m2": 0.82, "shortest_distance_across_A": 2.01, "interface_dipole_eV": 0.48, "alignment": "between types I and II, as the two conduction edges are nearly level"}, "standard_errors": {}, "definitions": {"valence_offset_eV": "The film's valence edge less the substrate's.", "conduction_offset_eV": "The film's conduction edge less the substrate's.", "work_of_separation_J_per_m2": "The energy to part the interface into two relaxed slabs, with the film still strained.", "shortest_distance_across_A": "The shortest distance between an atom of the substrate and one of the film.", "interface_dipole_eV": "How far joining raises the film's levels against the substrate's, from where a common vacuum level puts them."}, "search": ["the learned potential PET-MAD, with D3's dispersion, relaxed 32 placings of 2 pairs of endings, and has a work of separation of 0.94 J/m² for this one", "HfZrO₄ ends, before relaxing and in one cell of its face, in O, O at 0.5 Å, Zr at 1.1 Å, Zr at 1.4 Å (the cut goes through a plane of O₂, and leaves it partly filled, with O)", "CaZn₂As₂ ends, before relaxing and in one cell of its face, in Zn, As at 0.8 Å, Ca at 2.6 Å", "HfZrO₄'s indices are on its ordered cell's axes, and its (001) is the (100) face of its parent ferroelectric hafnia"], "other_endings": ["in the same DFT with HfZrO₄ ending in O, O at 0.5 Å, Hf at 1.0 Å, Hf at 1.4 Å (the cut goes through a plane of O₂, and leaves it partly filled, with O), which ranks 0.19 J/m² behind: valence offset +4.56 eV, conduction offset +0.05 eV, dipole +0.44 eV and work of separation 0.63 J/m², with a bare ionisation energy of 8.74 eV for HfZrO₄ and Zn–O nearest across (its joined cell's furthest atom, of O, moved 0.55 Å)"], "bonding": "shortest distance across 2.01 Å (Zn–O, the film's atom first); contacts within 1.17 times their covalent radii and 0.7 Å of both atoms' shortest: Zn–O 6.5 per nm² at 2.01–2.15 Å, As–Zr 2.6 per nm² at 3.01–3.32 Å", "structure": {"cell_A": [[5.039, 5.06, 0.0], [-10.079, 5.06, 0.0], [0.0, 0.0, 61.44]], "symbols": "O O Hf Hf O O O O Zr Zr O O O O Hf Hf O O O O Zr Zr O O O O Hf Hf O O O O Zr Zr O O O O Hf Hf O O O O Zr Zr O O O O Hf Hf O O O O Zr Zr O O O O Hf Hf O O O O Zr Zr O O O O Hf Hf O O O O Zr Zr O O O O Hf Hf O O O O Zr Zr O O O O Hf Hf O O O O Zr Zr O O O O Hf Hf O O O O Zr Zr O O O O Hf Hf O O O O Zr Zr O O O O Hf Hf O O O O Zr Zr O O Zn As Ca As Zn Zn As Ca As Zn Zn As Ca As Zn Zn As Ca As Zn Zn As Ca As Zn Zn As Ca As Zn Zn As Ca As Zn Zn As Ca As Zn Zn As Ca As Zn Zn As Ca As Zn Zn As Ca As Zn Zn As Ca As Zn Zn As Ca As Zn Zn As Ca As Zn Zn As Ca As Zn Zn As Ca As Zn Zn As Ca As Zn Zn As Ca As Zn Zn As Ca As Zn Zn As Ca As Zn", "substrate_atoms": 144, "positions_from_the_learned_potential_A": [[0.01, 6.28, 6.84], [-7.59, 3.9, 7.03], [-3.83, 7.56, 7.77], [-6.27, 5.09, 7.96], [-2.33, 6.63, 8.64], [-4.94, 8.83, 8.88], [-4.94, 6.31, 9.43], [-7.3, 4.21, 9.77], [-1.21, 7.57, 10.38], [-8.89, 5.07, 10.68], [-2.87, 6.83, 11.27], [-5.22, 3.79, 11.7], [-0.2, 6.32, 12.0], [-7.91, 4.34, 12.48], [-3.88, 7.58, 13.0], [-6.21, 5.05, 13.34], [-2.18, 6.87, 13.86], [-4.84, 8.84, 14.39], [-4.85, 6.31, 14.56], [-7.18, 4.36, 15.1], [-1.18, 7.57, 15.63], [-8.9, 5.04, 15.96], [-2.9, 6.89, 16.49], [-5.24, 3.78, 17.03], [-0.21, 6.31, 17.2], [-7.91, 4.34, 17.73], [-3.88, 7.58, 18.25], [-6.21, 5.05, 18.59], [-2.18, 6.87, 19.11], [-4.84, 8.84, 19.63], [-4.85, 6.31, 19.8], [-7.18, 4.36, 20.35], [-1.18, 7.57, 20.88], [-8.9, 5.04, 21.21], [-2.9, 6.89, 21.74], [-5.22, 3.79, 22.24], [-0.2, 6.3, 22.55], [-7.87, 4.28, 22.98], [-3.84, 7.61, 23.49], [-6.21, 5.03, 23.84], [-2.3, 6.71, 24.41], [-4.94, 8.76, 24.84], [-5.0, 6.18, 25.4], [-7.33, 4.21, 25.61], [-1.21, 7.61, 26.14], [-8.92, 4.85, 26.54], [-2.46, 6.51, 27.14], [-4.98, 3.58, 27.33], [-5.03, 6.28, 6.84], [2.49, 3.9, 7.03], [1.21, 2.5, 7.77], [3.81, 5.09, 7.96], [-7.37, 6.63, 8.64], [0.1, 3.77, 8.88], [0.1, 1.25, 9.43], [2.78, 4.21, 9.77], [-6.25, 7.57, 10.38], [1.19, 5.07, 10.68], [-7.91, 6.83, 11.27], [-5.22, 8.85, 11.7], [-5.24, 6.32, 12.0], [2.17, 4.34, 12.48], [1.16, 2.52, 13.0], [3.87, 5.05, 13.34], [-7.22, 6.87, 13.86], [0.2, 3.78, 14.39], [0.19, 1.25, 14.56], [2.89, 4.36, 15.1], [-6.22, 7.57, 15.63], [1.18, 5.04, 15.96], [-7.94, 6.89, 16.49], [-5.24, 8.84, 17.03], [-5.25, 6.31, 17.2], [2.17, 4.34, 17.73], [1.16, 2.52, 18.25], [3.87, 5.05, 18.59], [-7.22, 6.87, 19.11], [0.2, 3.78, 19.63], [0.19, 1.25, 19.8], [2.9, 4.36, 20.35], [-6.22, 7.57, 20.88], [1.18, 5.04, 21.21], [-7.94, 6.89, 21.74], [-5.23, 8.86, 22.26], [-5.22, 6.32, 22.56], [2.21, 4.3, 23.0], [1.21, 2.55, 23.5], [3.87, 5.03, 23.89], [-7.32, 6.73, 24.44], [0.1, 3.68, 24.84], [0.03, 1.1, 25.44], [2.74, 4.13, 25.64], [-6.38, 7.51, 26.22], [1.17, 5.04, 26.45], [-7.88, 6.55, 27.19], [-4.9, 8.36, 27.36], [0.01, 1.22, 6.84], [-2.55, 3.9, 7.03], [-3.83, 2.5, 7.77], [-1.23, 5.09, 7.96], [-2.33, 1.57, 8.64], [-4.94, 3.77, 8.88], [0.1, 6.31, 9.43], [-2.26, 4.21, 9.77], [-1.21, 2.51, 10.38], [-3.85, 5.07, 10.68], [-2.87, 1.77, 11.27], [-0.18, 3.79, 11.7], [-0.2, 1.26, 12.0], [-2.87, 4.34, 12.48], [-3.88, 2.52, 13.0], [-1.17, 5.05, 13.34], [-2.18, 1.8, 13.86], [-4.84, 3.78, 14.39], [0.19, 6.31, 14.56], [-2.15, 4.36, 15.1], [-1.18, 2.51, 15.63], [-3.86, 5.04, 15.96], [-2.9, 1.83, 16.49], [-0.2, 3.78, 17.03], [-0.21, 1.25, 17.2], [-2.87, 4.34, 17.73], [-3.88, 2.52, 18.25], [-1.17, 5.05, 18.59], [-2.18, 1.8, 19.11], [-4.84, 3.78, 19.63], [0.19, 6.31, 19.8], [-2.14, 4.36, 20.35], [-1.18, 2.51, 20.88], [-3.86, 5.04, 21.21], [-2.9, 1.83, 21.74], [-0.17, 3.79, 22.26], [-0.18, 1.25, 22.59], [-2.83, 4.26, 22.97], [-3.85, 2.53, 23.51], [-1.19, 5.01, 23.84], [-2.29, 1.66, 24.5], [-4.96, 3.71, 24.75], [0.12, 6.24, 25.24], [-2.33, 4.12, 25.6], [-1.24, 2.53, 26.25], [-3.77, 5.07, 26.59], [-2.51, 1.3, 27.25], [-0.22, 3.96, 27.38], [0.42, 6.33, 54.6], [2.76, 5.64, 54.24], [1.09, 3.97, 52.32], [0.41, 6.32, 50.53], [2.75, 5.63, 49.78], [0.41, 6.33, 47.97], [2.75, 5.64, 47.21], [1.08, 3.96, 45.42], [0.41, 6.32, 43.63], [2.75, 5.63, 42.87], [0.41, 6.33, 41.06], [2.75, 5.64, 40.3], [1.08, 3.96, 38.51], [0.41, 6.32, 36.72], [2.75, 5.63, 35.97], [0.41, 6.33, 34.15], [2.75, 5.64, 33.44], [1.06, 3.95, 31.67], [0.4, 6.28, 29.9], [2.75, 5.72, 29.25], [-7.64, 4.31, 54.6], [-5.3, 3.62, 54.24], [-1.93, 7.01, 52.32], [-7.65, 4.3, 50.53], [-5.31, 3.61, 49.78], [-7.65, 4.3, 47.97], [-5.31, 3.62, 47.21], [-1.95, 6.99, 45.42], [-7.66, 4.29, 43.63], [-5.31, 3.61, 42.87], [-7.65, 4.3, 41.06], [-5.31, 3.62, 40.3], [-1.95, 6.99, 38.51], [-7.66, 4.29, 36.72], [-5.31, 3.61, 35.97], [-7.65, 4.3, 34.15], [-5.32, 3.62, 33.4], [-1.98, 6.99, 31.53], [-7.69, 4.31, 29.69], [-5.32, 3.54, 29.29], [-3.61, 5.32, 54.6], [-1.27, 4.63, 54.24], [-2.94, 2.96, 52.32], [-3.62, 5.31, 50.53], [-1.28, 4.62, 49.78], [-3.62, 5.32, 47.97], [-1.28, 4.63, 47.21], [-2.95, 2.94, 45.42], [-3.62, 5.31, 43.63], [-1.28, 4.62, 42.87], [-3.62, 5.32, 41.06], [-1.28, 4.63, 40.3], [-2.95, 2.94, 38.51], [-3.62, 5.31, 36.72], [-1.28, 4.62, 35.97], [-3.62, 5.32, 34.15], [-1.29, 4.63, 33.42], [-2.95, 2.95, 31.59], [-3.62, 5.3, 29.65], [-1.12, 4.51, 29.21], [-0.59, 2.28, 54.6], [-8.33, 6.66, 54.24], [-4.96, 10.04, 52.32], [-0.6, 2.27, 50.53], [-8.34, 6.64, 49.78], [-0.6, 2.28, 47.97], [-8.33, 6.65, 47.21], [-4.97, 10.03, 45.42], [-0.6, 2.27, 43.63], [-8.34, 6.64, 42.87], [-0.6, 2.28, 41.06], [-8.33, 6.65, 40.3], [-4.97, 10.03, 38.51], [-0.6, 2.27, 36.72], [-8.34, 6.64, 35.97], [-0.6, 2.28, 34.15], [-8.33, 6.64, 33.43], [-4.97, 10.01, 31.63], [-0.55, 2.19, 29.94], [-8.3, 6.71, 29.21], [-6.63, 8.36, 54.6], [-4.3, 7.67, 54.24], [-5.96, 5.99, 52.32], [-6.64, 8.35, 50.53], [-4.31, 7.65, 49.78], [-6.64, 8.35, 47.97], [-4.3, 7.67, 47.21], [-5.98, 5.98, 45.42], [-6.65, 8.34, 43.63], [-4.31, 7.65, 42.87], [-6.64, 8.35, 41.06], [-4.3, 7.67, 40.3], [-5.98, 5.98, 38.51], [-6.65, 8.34, 36.72], [-4.31, 7.65, 35.97], [-6.64, 8.35, 34.15], [-4.3, 7.65, 33.41], [-6.0, 5.98, 31.54], [-6.74, 8.42, 29.91], [-4.41, 7.72, 29.22]], "relaxed_positions_A": [[0.01, 6.28, 6.84], [-7.59, 3.9, 7.03], [-3.83, 7.56, 7.77], [-6.27, 5.09, 7.96], [-2.33, 6.63, 8.64], [-4.94, 8.83, 8.88], [-4.94, 6.31, 9.43], [-7.3, 4.21, 9.77], [-1.21, 7.57, 10.38], [-8.89, 5.07, 10.68], [-2.87, 6.83, 11.27], [-5.22, 3.79, 11.7], [-0.2, 6.32, 12.0], [-7.91, 4.34, 12.48], [-3.88, 7.58, 13.0], [-6.21, 5.05, 13.34], [-2.18, 6.87, 13.86], [-4.84, 8.84, 14.39], [-4.85, 6.31, 14.56], [-7.18, 4.36, 15.1], [-1.18, 7.57, 15.63], [-8.9, 5.04, 15.96], [-2.9, 6.89, 16.49], [-5.24, 3.78, 17.03], [-0.21, 6.31, 17.2], [-7.91, 4.34, 17.73], [-3.88, 7.58, 18.25], [-6.21, 5.05, 18.59], [-2.18, 6.87, 19.11], [-4.84, 8.84, 19.63], [-4.85, 6.31, 19.8], [-7.18, 4.36, 20.35], [-1.18, 7.57, 20.88], [-8.9, 5.04, 21.21], [-2.9, 6.89, 21.74], [-5.23, 3.79, 22.2], [-0.2, 6.3, 22.53], [-7.88, 4.29, 22.96], [-3.85, 7.61, 23.51], [-6.23, 5.04, 23.84], [-2.29, 6.73, 24.4], [-4.94, 8.78, 24.81], [-4.99, 6.2, 25.37], [-7.34, 4.22, 25.58], [-1.17, 7.66, 26.15], [-8.9, 4.87, 26.57], [-2.44, 6.57, 27.13], [-4.97, 3.65, 27.31], [-5.03, 6.28, 6.84], [2.49, 3.9, 7.03], [1.21, 2.5, 7.77], [3.81, 5.09, 7.96], [-7.37, 6.63, 8.64], [0.1, 3.77, 8.88], [0.1, 1.25, 9.43], [2.78, 4.21, 9.77], [-6.25, 7.57, 10.38], [1.19, 5.07, 10.68], [-7.91, 6.83, 11.27], [-5.22, 8.85, 11.7], [-5.24, 6.32, 12.0], [2.17, 4.34, 12.48], [1.16, 2.52, 13.0], [3.87, 5.05, 13.34], [-7.22, 6.87, 13.86], [0.2, 3.78, 14.39], [0.19, 1.25, 14.56], [2.89, 4.36, 15.1], [-6.22, 7.57, 15.63], [1.18, 5.04, 15.96], [-7.94, 6.89, 16.49], [-5.24, 8.84, 17.03], [-5.25, 6.31, 17.2], [2.17, 4.34, 17.73], [1.16, 2.52, 18.25], [3.87, 5.05, 18.59], [-7.22, 6.87, 19.11], [0.2, 3.78, 19.63], [0.19, 1.25, 19.8], [2.9, 4.36, 20.35], [-6.22, 7.57, 20.88], [1.18, 5.04, 21.21], [-7.94, 6.89, 21.74], [-5.23, 8.85, 22.23], [-5.22, 6.32, 22.54], [2.2, 4.31, 22.98], [1.19, 2.56, 23.51], [3.85, 5.05, 23.9], [-7.31, 6.76, 24.41], [0.09, 3.7, 24.81], [0.04, 1.11, 25.43], [2.73, 4.15, 25.62], [-6.37, 7.54, 26.22], [1.17, 5.06, 26.49], [-7.85, 6.56, 27.16], [-4.89, 8.36, 27.33], [0.01, 1.22, 6.84], [-2.55, 3.9, 7.03], [-3.83, 2.5, 7.77], [-1.23, 5.09, 7.96], [-2.33, 1.57, 8.64], [-4.94, 3.77, 8.88], [0.1, 6.31, 9.43], [-2.26, 4.21, 9.77], [-1.21, 2.51, 10.38], [-3.85, 5.07, 10.68], [-2.87, 1.77, 11.27], [-0.18, 3.79, 11.7], [-0.2, 1.26, 12.0], [-2.87, 4.34, 12.48], [-3.88, 2.52, 13.0], [-1.17, 5.05, 13.34], [-2.18, 1.8, 13.86], [-4.84, 3.78, 14.39], [0.19, 6.31, 14.56], [-2.15, 4.36, 15.1], [-1.18, 2.51, 15.63], [-3.86, 5.04, 15.96], [-2.9, 1.83, 16.49], [-0.2, 3.78, 17.03], [-0.21, 1.25, 17.2], [-2.87, 4.34, 17.73], [-3.88, 2.52, 18.25], [-1.17, 5.05, 18.59], [-2.18, 1.8, 19.11], [-4.84, 3.78, 19.63], [0.19, 6.31, 19.8], [-2.14, 4.36, 20.35], [-1.18, 2.51, 20.88], [-3.86, 5.04, 21.21], [-2.9, 1.83, 21.74], [-0.18, 3.78, 22.23], [-0.18, 1.25, 22.58], [-2.84, 4.27, 22.95], [-3.86, 2.52, 23.52], [-1.21, 5.02, 23.86], [-2.26, 1.69, 24.46], [-4.97, 3.72, 24.71], [0.14, 6.26, 25.24], [-2.34, 4.15, 25.59], [-1.23, 2.55, 26.26], [-3.74, 5.14, 26.61], [-2.52, 1.34, 27.22], [-0.23, 3.96, 27.37], [0.4, 6.33, 54.59], [2.73, 5.64, 54.24], [1.07, 3.97, 52.31], [0.39, 6.32, 50.53], [2.73, 5.63, 49.78], [0.39, 6.33, 47.96], [2.73, 5.64, 47.21], [1.05, 3.96, 45.42], [0.38, 6.32, 43.63], [2.73, 5.63, 42.87], [0.39, 6.33, 41.05], [2.73, 5.64, 40.3], [1.05, 3.96, 38.51], [0.38, 6.32, 36.72], [2.73, 5.63, 35.96], [0.39, 6.33, 34.14], [2.73, 5.64, 33.41], [1.04, 3.95, 31.67], [0.37, 6.29, 29.78], [2.72, 5.71, 29.25], [-7.67, 4.31, 54.59], [-5.33, 3.62, 54.24], [-1.96, 7.0, 52.31], [-7.68, 4.3, 50.53], [-5.34, 3.61, 49.78], [-7.68, 4.3, 47.96], [-5.33, 3.62, 47.21], [-1.97, 6.99, 45.42], [-7.68, 4.29, 43.63], [-5.34, 3.61, 42.87], [-7.68, 4.3, 41.05], [-5.33, 3.62, 40.3], [-1.97, 6.99, 38.51], [-7.68, 4.29, 36.72], [-5.34, 3.61, 35.96], [-7.68, 4.3, 34.14], [-5.34, 3.62, 33.37], [-1.99, 6.98, 31.56], [-7.7, 4.31, 29.61], [-5.34, 3.56, 29.28], [-3.64, 5.32, 54.59], [-1.3, 4.63, 54.24], [-2.97, 2.96, 52.31], [-3.65, 5.31, 50.53], [-1.31, 4.62, 49.78], [-3.64, 5.32, 47.96], [-1.3, 4.63, 47.21], [-2.98, 2.94, 45.42], [-3.65, 5.31, 43.63], [-1.31, 4.62, 42.87], [-3.64, 5.32, 41.05], [-1.3, 4.63, 40.3], [-2.98, 2.94, 38.51], [-3.65, 5.31, 36.72], [-1.31, 4.62, 35.96], [-3.64, 5.32, 34.14], [-1.32, 4.63, 33.39], [-2.98, 2.92, 31.6], [-3.62, 5.31, 29.61], [-1.18, 4.5, 29.21], [-0.61, 2.28, 54.59], [-8.35, 6.66, 54.24], [-4.98, 10.04, 52.31], [-0.62, 2.27, 50.53], [-8.36, 6.64, 49.78], [-0.62, 2.28, 47.96], [-8.36, 6.65, 47.21], [-4.99, 10.03, 45.42], [-0.62, 2.27, 43.63], [-8.36, 6.64, 42.87], [-0.62, 2.28, 41.05], [-8.36, 6.65, 40.3], [-4.99, 10.03, 38.51], [-0.62, 2.27, 36.72], [-8.36, 6.64, 35.96], [-0.62, 2.28, 34.14], [-8.35, 6.65, 33.41], [-4.99, 10.01, 31.64], [-0.57, 2.19, 29.88], [-8.32, 6.7, 29.2], [-6.66, 8.36, 54.59], [-4.32, 7.67, 54.24], [-5.99, 5.99, 52.31], [-6.67, 8.35, 50.53], [-4.33, 7.65, 49.78], [-6.67, 8.35, 47.96], [-4.32, 7.67, 47.21], [-6.0, 5.98, 45.42], [-6.67, 8.34, 43.63], [-4.33, 7.65, 42.87], [-6.67, 8.35, 41.05], [-4.32, 7.67, 40.3], [-6.0, 5.98, 38.51], [-6.67, 8.34, 36.72], [-4.33, 7.65, 35.96], [-6.67, 8.35, 34.14], [-4.32, 7.65, 33.37], [-6.04, 5.98, 31.56], [-6.76, 8.43, 29.87], [-4.43, 7.72, 29.23]], "largest_force_eV_per_A": 0.013}, "notes_on_the_results": {"warnings": ["HfZrO₄'s bare levels, and so the dipole, are those of its partly filled plane, and may be far from a real surface's. So may the line-up, where the crystals hardly bond."]}, "run_times": ["structure search with the learned potential PET-MAD and D3 (244 atoms): 494 s on 16 vCPUs (AMD EPYC).", "r²SCAN+rVV10 potentials and edges of a bulk crystal in our DFT code, 2 runs (5 to 12 atoms): 8 to 9 s each on 16 vCPUs (AMD EPYC, Intel Xeon).", "HSE06 band edges of a bulk crystal in our DFT code, 2 runs (5 to 12 atoms): 12 to 15 s each on 16 vCPUs (Intel Xeon).", "r²SCAN+rVV10 relaxation of a slab in our DFT code, 5 runs (100 to 244 atoms): 82 to 2,202 s each on 16 vCPUs (AMD EPYC, Intel Xeon).", "r²SCAN+rVV10 single point of a slab in our DFT code, 5 runs (100 to 244 atoms): 187 to 824 s each on 16 vCPUs (AMD EPYC, Intel Xeon)."]}